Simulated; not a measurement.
{"series": "Diffusion of Zn in place of Rh, with one Rh vacancy, along grain boundaries of RhAl (CsCl type)", "what_changes": "the boundary", "about": "These values are gathered from the members' own records, and the series may have further members that aren't given here. A pair of members is compared in the methods that have both. The methods disagree on it if two put it in opposite orders, each by more than any stated margin, and it's otherwise too close to tell if one is within that margin. Signs are counted likewise. A percentage is null where the mean size is within the margin. Agreement between methods doesn't show that they're right.", "quantities": [{"quantity": "migration barrier in the easiest direction, in eV", "methods_and_checks": ["r²SCAN forms and saddles in the DFT code, from a learned potential's search, with the other methods as single points on those structures, scaled to their own lattices. They're at 0 K, with one defect in a small periodic cell. Each migration barrier counts from the lowest state in its own cell, so a boundary that binds the mover can have a higher one than the crystal and still carry more. A migration barrier leaves out the cost of forming the defect. Antisites weren't sought beside a guest, while one of the host's own defects stands for any small group that was found with that atom less or more. Too few measurements could be compared to pass or fail our migration barriers in conducting compounds. The mean error of r²SCAN was 1.56 eV for 3 loosely measured activation energies of guests in films of TiN (205% of their size, with all of ours too high). Such measurements disagree widely, and a film may have open gaps between its grains."], "members": [{"member": "Σ3 (112)[1-10] symmetric tilt boundary", "note": "For Zn in place of Rh, with one Rh vacancy, at the boundary: in this narrow cell it can travel through its periodic image, by a closed row of displaced atoms or by leaving a part of itself behind, which is no lone defect's route. Such forms, and the hops whose proposed paths do so, were set aside. ", "r²SCAN": 3.69, "PBEsol": 3.59, "RPBE": 3.2}, {"member": "Σ5 (310)[001] symmetric tilt boundary", "r²SCAN": 1.61, "PBEsol": 1.55, "RPBE": 1.35}, {"member": "Σ3 (111)[1-10] symmetric tilt boundary", "note": "For Zn in place of Rh, with one Rh vacancy, at the boundary: its route along [1-10] passes a form with an atom on another element's site, and such routes weren't sought systematically.", "r²SCAN": 2.3, "PBEsol": 2.2, "RPBE": 1.94}], "agreement": {"margin": 0.05, "all methods": {"on_each_member's_sign": {"agree": 3, "disagree": 0}, "on_each_pair's_order": {"agree": 3, "disagree": 0}}, "PBEsol against r²SCAN": {"on_each_member's_sign": {"agree": 3, "disagree": 0}, "on_each_pair's_order": {"agree": 3, "disagree": 0}, "mean_difference": -0.0867, "mean_absolute_difference_as_percent_of_the_mean_size": 3.4, "mean_absolute_difference_in_changes_between_members_as_percent_of_their_mean_size": 1.9}, "RPBE against r²SCAN": {"on_each_member's_sign": {"agree": 3, "disagree": 0}, "on_each_pair's_order": {"agree": 3, "disagree": 0}, "mean_difference": -0.37, "mean_absolute_difference_as_percent_of_the_mean_size": 14.6, "mean_absolute_difference_in_changes_between_members_as_percent_of_their_mean_size": 11.1}}}, {"quantity": "segregation energy of the lowest state, in eV (negative where it's bound)", "methods_and_checks": ["r²SCAN forms and saddles in the DFT code, from a learned potential's search, with the other methods as single points on those structures, scaled to their own lattices. They're at 0 K, with one defect in a small periodic cell. Each migration barrier counts from the lowest state in its own cell, so a boundary that binds the mover can have a higher one than the crystal and still carry more. A migration barrier leaves out the cost of forming the defect. Antisites weren't sought beside a guest, while one of the host's own defects stands for any small group that was found with that atom less or more. Too few measurements could be compared to pass or fail our migration barriers in conducting compounds. The mean error of r²SCAN was 1.56 eV for 3 loosely measured activation energies of guests in films of TiN (205% of their size, with all of ours too high). Such measurements disagree widely, and a film may have open gaps between its grains. The perfect crystal's energy, from which a segregation energy counts, is corrected to a cell of 432 sites, by r²SCAN's change there, in every method. "], "members": [{"member": "Σ3 (112)[1-10] symmetric tilt boundary", "note": "For Zn in place of Rh, with one Rh vacancy, at the boundary: in this narrow cell it can travel through its periodic image, by a closed row of displaced atoms or by leaving a part of itself behind, which is no lone defect's route. Such forms, and the hops whose proposed paths do so, were set aside. ", "r²SCAN": -1.25, "PBEsol": -1.16, "RPBE": -1.11}, {"member": "Σ5 (310)[001] symmetric tilt boundary", "r²SCAN": -1.7, "PBEsol": -1.67, "RPBE": -1.56}, {"member": "Σ3 (111)[1-10] symmetric tilt boundary", "note": "For Zn in place of Rh, with one Rh vacancy, at the boundary: its route along [1-10] passes a form with an atom on another element's site, and such routes weren't sought systematically.", "r²SCAN": -1.91, "PBEsol": -1.88, "RPBE": -1.7}], "agreement": {"margin": 0.05, "all methods": {"on_each_member's_sign": {"agree": 3, "disagree": 0}, "on_each_pair's_order": {"agree": 3, "disagree": 0}}, "PBEsol against r²SCAN": {"on_each_member's_sign": {"agree": 3, "disagree": 0}, "on_each_pair's_order": {"agree": 3, "disagree": 0}, "mean_difference": 0.05, "mean_absolute_difference_as_percent_of_the_mean_size": 3.1, "mean_absolute_difference_in_changes_between_members_as_percent_of_their_mean_size": 9.1}, "RPBE against r²SCAN": {"on_each_member's_sign": {"agree": 3, "disagree": 0}, "on_each_pair's_order": {"agree": 3, "disagree": 0}, "mean_difference": 0.163, "mean_absolute_difference_as_percent_of_the_mean_size": 10.1, "mean_absolute_difference_in_changes_between_members_as_percent_of_their_mean_size": 10.6}}}, {"quantity": "migration barrier in the easiest direction less the perfect crystal's, in eV", "methods_and_checks": ["r²SCAN forms and saddles in the DFT code, from a learned potential's search, with the other methods as single points on those structures, scaled to their own lattices. They're at 0 K, with one defect in a small periodic cell. Each migration barrier counts from the lowest state in its own cell, so a boundary that binds the mover can have a higher one than the crystal and still carry more. A migration barrier leaves out the cost of forming the defect. Antisites weren't sought beside a guest, while one of the host's own defects stands for any small group that was found with that atom less or more. Too few measurements could be compared to pass or fail our migration barriers in conducting compounds. The mean error of r²SCAN was 1.56 eV for 3 loosely measured activation energies of guests in films of TiN (205% of their size, with all of ours too high). Such measurements disagree widely, and a film may have open gaps between its grains."], "members": [{"member": "Σ3 (112)[1-10] symmetric tilt boundary", "note": "For Zn in place of Rh, with one Rh vacancy, at the boundary: in this narrow cell it can travel through its periodic image, by a closed row of displaced atoms or by leaving a part of itself behind, which is no lone defect's route. Such forms, and the hops whose proposed paths do so, were set aside. ", "r²SCAN": 0.1, "PBEsol": 0.09, "RPBE": 0.07}, {"member": "Σ5 (310)[001] symmetric tilt boundary", "r²SCAN": -1.98, "PBEsol": -1.95, "RPBE": -1.79}, {"member": "Σ3 (111)[1-10] symmetric tilt boundary", "note": "For Zn in place of Rh, with one Rh vacancy, at the boundary: its route along [1-10] passes a form with an atom on another element's site, and such routes weren't sought systematically.", "r²SCAN": -1.29, "PBEsol": -1.3, "RPBE": -1.2}], "agreement": {"margin": 0.05, "all methods": {"on_each_member's_sign": {"agree": 3, "disagree": 0}, "on_each_pair's_order": {"agree": 3, "disagree": 0}}, "PBEsol against r²SCAN": {"on_each_member's_sign": {"agree": 3, "disagree": 0}, "on_each_pair's_order": {"agree": 3, "disagree": 0}, "mean_difference": 0.00333, "mean_absolute_difference_as_percent_of_the_mean_size": 1.5, "mean_absolute_difference_in_changes_between_members_as_percent_of_their_mean_size": 1.9}, "RPBE against r²SCAN": {"on_each_member's_sign": {"agree": 3, "disagree": 0}, "on_each_pair's_order": {"agree": 3, "disagree": 0}, "mean_difference": 0.0833, "mean_absolute_difference_as_percent_of_the_mean_size": 9.2, "mean_absolute_difference_in_changes_between_members_as_percent_of_their_mean_size": 10.6}}}, {"quantity": "activation energy of that mover's dilute flux in the easiest direction less the perfect crystal's, in eV (with the segregation energy counted)", "methods_and_checks": ["r²SCAN forms and saddles in the DFT code, from a learned potential's search, with the other methods as single points on those structures, scaled to their own lattices. They're at 0 K, with one defect in a small periodic cell. Each migration barrier counts from the lowest state in its own cell, so a boundary that binds the mover can have a higher one than the crystal and still carry more. A migration barrier leaves out the cost of forming the defect. Antisites weren't sought beside a guest, while one of the host's own defects stands for any small group that was found with that atom less or more. Too few measurements could be compared to pass or fail our migration barriers in conducting compounds. The mean error of r²SCAN was 1.56 eV for 3 loosely measured activation energies of guests in films of TiN (205% of their size, with all of ours too high). Such measurements disagree widely, and a film may have open gaps between its grains. The perfect crystal's energy, from which a segregation energy counts, is corrected to a cell of 432 sites, by r²SCAN's change there, in every method. "], "members": [{"member": "Σ3 (112)[1-10] symmetric tilt boundary", "note": "For Zn in place of Rh, with one Rh vacancy, at the boundary: in this narrow cell it can travel through its periodic image, by a closed row of displaced atoms or by leaving a part of itself behind, which is no lone defect's route. Such forms, and the hops whose proposed paths do so, were set aside. ", "r²SCAN": -1.15, "PBEsol": -1.07, "RPBE": -1.04}, {"member": "Σ5 (310)[001] symmetric tilt boundary", "r²SCAN": -3.68, "PBEsol": -3.62, "RPBE": -3.35}, {"member": "Σ3 (111)[1-10] symmetric tilt boundary", "note": "For Zn in place of Rh, with one Rh vacancy, at the boundary: its route along [1-10] passes a form with an atom on another element's site, and such routes weren't sought systematically.", "r²SCAN": -3.2, "PBEsol": -3.18, "RPBE": -2.9}], "agreement": {"margin": 0.05, "all methods": {"on_each_member's_sign": {"agree": 3, "disagree": 0}, "on_each_pair's_order": {"agree": 3, "disagree": 0}}, "PBEsol against r²SCAN": {"on_each_member's_sign": {"agree": 3, "disagree": 0}, "on_each_pair's_order": {"agree": 3, "disagree": 0}, "mean_difference": 0.0533, "mean_absolute_difference_as_percent_of_the_mean_size": 2.0, "mean_absolute_difference_in_changes_between_members_as_percent_of_their_mean_size": 2.4}, "RPBE against r²SCAN": {"on_each_member's_sign": {"agree": 3, "disagree": 0}, "on_each_pair's_order": {"agree": 3, "disagree": 0}, "mean_difference": 0.247, "mean_absolute_difference_as_percent_of_the_mean_size": 9.2, "mean_absolute_difference_in_changes_between_members_as_percent_of_their_mean_size": 8.7}}}]}